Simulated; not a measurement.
{"material": "F-43m AlP(110) on F-43m AlSb(110)", "family": "junctions of semiconductors and insulators", "design": {"substrate": "AlSb", "film": "AlP", "fit": 1}, "method": "One abrupt interface between two stoichiometric slabs in vacuum, at 0 K, with the film strained to the substrate. Indices are on the axes of each space group's standard setting. Each crystal was relaxed beforehand in r²SCAN+rVV10 in VASP. The learned potential PET-MAD ranked its faces and endings, and with D3 chose the arrangement, and but for magnetic metals and some other magnets set the film's thinning and inner displacements and each slab's far face, which DFT holds as they are. r²SCAN+rVV10 in our DFT code (PAW, 480 eV, dipole correction) relaxed up to 6 Å on each side of the interface, and the same atoms of each slab alone, for up to three pairs of endings. The values are those of the pair with the highest work of separation less the cost of its two cuts, which is the potential's less what the bare slabs gain in DFT. Band edges are those of the unstrained bulk crystals in HSE06, plus any spin–orbit shift from r²SCAN in VASP, lined up by the atoms' potentials in each slab's middle, and followed to the interface along any field there.", "check_against_measurements": {"summary": "The valence offsets were compared with published measurements on 103 pairs, whatever face was measured, and the conduction offsets on 40, many of them derived from measured gaps. They were 0.91 and 0.93 eV off (root mean square). Half of the valence offsets were within 0.38 eV, but 19 missed by over 1 eV, and the worst by 3.9 eV. Sorted afterwards, those with a face that is said to be made neutral by a partly filled plane, or with a warning of a field, did no better than predicting no change, and those with a gap of over 6 eV were about 1.2 eV off. The work and the dipole are unchecked. About a fifth of the library was added after this comparison: most of its magnets, ordered alloys and semimetals, every crystal of over 24 atoms, and those with Pr, Nd or a noble gas.", "properties": {"valence offset": {"bar": "missed, with a mean error in a change of 0.92 eV, against a bar of 0.35 and 1.76 for predicting no change", "least_change_taken_as_resolved": "0.95 eV"}, "conduction offset": {"bar": "missed, with a mean error in a change of 0.70 eV, against a bar of 0.35 and 1.42 for predicting no change", "least_change_taken_as_resolved": "0.95 eV"}}}, "known_limit": "Our DFT code often warns that a k-mesh, which is shifted off Γ, lacks the crystal's symmetry. For 107 bulk crystals with that warning, the HSE06 gaps were within 0.1 eV of VASP's. Its effect on the slabs is untested.", "warnings": ["Nothing tests whether the two crystals would react, or whether this interface could be grown. Other faces, endings or oxygen contents can give very different values."], "substrate": {"formula": "AlSb", "space_group": "F-43m", "lattice_lengths_A": [6.165, 6.165, 6.165], "face": "(110)", "cells_in_the_ending": 1, "outer_planes_before_relaxing": "AlSb, AlSb at 2.2 Å", "hse06_gap_eV": 1.55, "r2scan_rvv10_gap_without_spin_orbit_coupling_eV": 1.45, "spin_orbit_coupling_included": true, "bare_ionisation_energy_eV": 5.07, "bare_electron_affinity_eV": 3.51}, "film": {"formula": "AlP", "space_group": "F-43m", "lattice_lengths_A": [5.464, 5.464, 5.464], "face": "(110)", "cells_in_the_ending": 1, "outer_planes_before_relaxing": "AlP, AlP at 1.9 Å", "note": "The lattice lengths are the unstrained crystal's, and the bare levels the strained film's.", "hse06_gap_eV": 2.27, "r2scan_rvv10_gap_without_spin_orbit_coupling_eV": 1.86, "spin_orbit_coupling_included": false, "bare_ionisation_energy_eV": 6.16, "bare_electron_affinity_eV": 3.89}, "fit": "4 cells of AlP(110) on 3 of AlSb(110), with [1-10] along [1-1-2], in 80.6 Å² and 146 atoms; the film is strained by −2.3% and −2.3% in the plane and +1.5% along its normal", "values": {"valence_offset_eV": -1.14, "conduction_offset_eV": -0.42, "work_of_separation_J_per_m2": 0.85, "shortest_distance_across_A": 2.39, "interface_dipole_eV": -0.04, "alignment": "staggered (type II), with the lower conduction edge in AlP and the higher valence edge in AlSb"}, "standard_errors": {}, "definitions": {"valence_offset_eV": "The film's valence edge less the substrate's.", "conduction_offset_eV": "The film's conduction edge less the substrate's.", "work_of_separation_J_per_m2": "The energy to part the interface into two relaxed slabs, with the film still strained.", "shortest_distance_across_A": "The shortest distance between an atom of the substrate and one of the film.", "interface_dipole_eV": "How far joining raises the film's levels against the substrate's, from where a common vacuum level puts them."}, "search": ["the learned potential PET-MAD, with D3's dispersion, relaxed 32 placings, and has a work of separation of 0.83 J/m² for this one", "AlSb ends, before relaxing and in one cell of its face, in AlSb, AlSb at 2.2 Å", "AlP ends, before relaxing and in one cell of its face, in AlP, AlP at 1.9 Å"], "other_endings": [], "bonding": "shortest distance across 2.39 Å (P–Al, the film's atom first); contacts within 1.17 times their covalent radii and 0.7 Å of both atoms' shortest: P–Al 3.7 per nm² at 2.39–2.63 Å, Al–Al 1.2 per nm² at 2.55 Å, P–Sb 1.2 per nm² at 2.55 Å, Al–Sb 2.5 per nm² at 2.67–2.68 Å", "structure": {"cell_A": [[4.359, 6.165, 0.0], [-8.719, 6.165, 0.0], [0.0, 0.0, 56.0]], "symbols": "Al Sb Al Sb Al Sb Al Sb Al Sb Al Sb Al Sb Al Sb Al Sb Al Sb Al Sb Al Sb Al Sb Al Sb Al Sb Al Sb Al Sb Al Sb Al Sb Al Sb Al Sb Al Sb Al Sb Al Sb Al Sb Al Sb Al Sb Al Sb Al Sb Al Sb Al Sb Al Sb Al Sb Al P Al P Al P Al P Al P Al P Al P Al P Al P Al P Al P Al P Al P Al P Al P Al P Al P Al P Al P Al P Al P Al P Al P Al P Al P Al P Al P Al P Al P Al P Al P Al P Al P Al P Al P Al P Al P Al P Al P Al P", "substrate_atoms": 66, "positions_from_the_learned_potential_A": [[-4.37, 6.65, 7.79], [-2.18, 7.9, 6.98], [-2.18, 9.22, 9.31], [-4.36, 10.77, 9.45], [-4.36, 6.19, 11.61], [-2.18, 7.74, 11.56], [-2.18, 9.25, 13.76], [-4.36, 10.79, 13.76], [-4.36, 6.17, 15.94], [-2.18, 7.71, 15.94], [-2.18, 9.25, 18.12], [-4.36, 10.79, 18.12], [-4.36, 6.17, 20.3], [-2.18, 7.71, 20.3], [-2.18, 9.25, 22.48], [-4.36, 10.79, 22.48], [-4.39, 6.13, 24.68], [-2.19, 7.62, 24.58], [-2.23, 9.19, 26.68], [-4.3, 10.8, 26.76], [-4.42, 5.87, 28.91], [-2.54, 7.77, 28.86], [-0.01, 0.49, 7.79], [-6.54, 7.9, 6.98], [-6.54, 9.22, 9.31], [0.0, 4.61, 9.45], [-0.0, 0.02, 11.61], [-6.54, 7.74, 11.56], [-6.54, 9.25, 13.76], [0.0, 4.62, 13.76], [0.0, 0.0, 15.94], [-6.54, 7.71, 15.94], [-6.54, 9.25, 18.12], [0.0, 4.62, 18.12], [-8.72, 6.17, 20.3], [-6.54, 7.71, 20.3], [2.18, 3.08, 22.48], [0.0, 4.62, 22.48], [0.02, 0.05, 24.62], [-6.54, 7.77, 24.72], [2.1, 3.34, 26.81], [-0.08, 4.81, 27.05], [-8.52, 6.03, 29.0], [-6.47, 7.67, 28.71], [-0.01, 6.65, 7.79], [-2.18, 1.73, 6.98], [-2.18, 3.06, 9.31], [-4.36, 4.61, 9.45], [-0.0, 6.19, 11.61], [-2.18, 1.57, 11.56], [-2.18, 3.08, 13.76], [-4.36, 4.62, 13.76], [0.0, 6.17, 15.94], [-2.18, 1.54, 15.94], [-2.18, 3.08, 18.12], [-4.36, 4.62, 18.12], [0.0, 6.17, 20.3], [-2.18, 1.54, 20.3], [-2.18, 3.08, 22.48], [-4.36, 4.62, 22.48], [0.0, 6.12, 24.72], [2.18, 7.68, 24.61], [-2.04, 3.03, 26.78], [-4.33, 4.41, 26.73], [-0.24, 6.63, 29.33], [2.4, 7.49, 28.82], [3.68, 5.94, 48.39], [1.68, 5.04, 49.02], [0.75, 5.7, 46.95], [-3.64, 11.11, 46.83], [4.0, 5.71, 44.88], [1.79, 4.96, 44.92], [0.74, 5.7, 42.95], [-3.64, 11.11, 42.95], [4.01, 5.7, 40.98], [1.81, 4.95, 40.98], [0.74, 5.7, 39.02], [-3.64, 11.11, 39.02], [4.01, 5.7, 37.06], [1.81, 4.95, 37.06], [0.76, 5.7, 35.17], [-3.61, 11.12, 35.09], [-4.59, 11.9, 33.09], [1.97, 4.89, 33.31], [0.52, 5.9, 31.93], [-3.57, 11.16, 31.08], [-0.68, 9.02, 48.39], [-2.68, 8.13, 49.02], [-3.61, 8.78, 46.95], [0.72, 8.03, 46.83], [-0.36, 8.79, 44.88], [-2.57, 8.05, 44.92], [-3.61, 8.78, 42.95], [0.72, 8.03, 42.95], [-0.34, 8.78, 40.98], [-2.55, 8.03, 40.98], [-3.61, 8.78, 39.02], [0.72, 8.03, 39.02], [-0.34, 8.78, 37.06], [-2.55, 8.03, 37.06], [-3.68, 8.78, 35.12], [0.73, 8.02, 35.14], [-0.49, 8.8, 33.3], [-2.67, 8.05, 33.14], [-3.57, 8.82, 31.08], [0.44, 8.1, 31.34], [1.5, 2.86, 48.39], [-0.5, 1.96, 49.02], [-1.43, 2.62, 46.95], [-5.82, 8.03, 46.83], [1.82, 2.63, 44.88], [-0.39, 1.88, 44.92], [-1.43, 2.62, 42.95], [-5.82, 8.03, 42.95], [1.83, 2.62, 40.98], [-0.37, 1.86, 40.98], [-1.43, 2.62, 39.02], [-5.82, 8.03, 39.02], [1.83, 2.62, 37.06], [-0.37, 1.86, 37.06], [-1.42, 2.62, 35.08], [-5.88, 8.03, 35.07], [1.77, 2.59, 33.08], [-0.44, 1.89, 33.04], [-1.67, 2.62, 31.11], [-5.79, 8.04, 31.15], [-2.86, 5.94, 48.39], [-4.86, 5.04, 49.02], [-5.79, 5.7, 46.95], [-1.46, 4.95, 46.83], [-2.54, 5.71, 44.88], [-4.75, 4.96, 44.92], [-5.79, 5.7, 42.95], [-1.46, 4.95, 42.95], [-2.52, 5.7, 40.98], [-4.73, 4.95, 40.98], [-5.79, 5.7, 39.02], [-1.46, 4.95, 39.02], [-2.52, 5.7, 37.06], [-4.73, 4.95, 37.06], [-5.77, 5.71, 35.12], [-1.45, 4.96, 35.06], [-2.49, 5.71, 33.06], [-4.69, 4.95, 33.2], [-5.61, 5.64, 31.16], [-1.38, 4.99, 31.03]], "relaxed_positions_A": [[-4.37, 6.65, 7.79], [-2.18, 7.9, 6.98], [-2.18, 9.22, 9.31], [-4.36, 10.77, 9.45], [-4.36, 6.19, 11.61], [-2.18, 7.74, 11.56], [-2.18, 9.25, 13.76], [-4.36, 10.79, 13.76], [-4.36, 6.17, 15.94], [-2.18, 7.71, 15.94], [-2.18, 9.25, 18.12], [-4.36, 10.79, 18.12], [-4.36, 6.17, 20.3], [-2.18, 7.71, 20.3], [-2.18, 9.25, 22.48], [-4.36, 10.79, 22.48], [-4.39, 6.13, 24.68], [-2.2, 7.63, 24.58], [-2.24, 9.18, 26.69], [-4.31, 10.8, 26.75], [-4.43, 5.87, 28.9], [-2.53, 7.76, 28.87], [-0.01, 0.49, 7.79], [-6.54, 7.9, 6.98], [-6.54, 9.22, 9.31], [0.0, 4.61, 9.45], [-0.0, 0.02, 11.61], [-6.54, 7.74, 11.56], [-6.54, 9.25, 13.76], [0.0, 4.62, 13.76], [0.0, 0.0, 15.94], [-6.54, 7.71, 15.94], [-6.54, 9.25, 18.12], [0.0, 4.62, 18.12], [-8.72, 6.17, 20.3], [-6.54, 7.71, 20.3], [2.18, 3.08, 22.48], [0.0, 4.62, 22.48], [0.02, 0.05, 24.62], [-6.53, 7.77, 24.72], [2.11, 3.34, 26.8], [-0.09, 4.81, 27.04], [-8.53, 6.02, 29.0], [-6.49, 7.69, 28.73], [-0.01, 6.65, 7.79], [-2.18, 1.73, 6.98], [-2.18, 3.06, 9.31], [-4.36, 4.61, 9.45], [-0.0, 6.19, 11.61], [-2.18, 1.57, 11.56], [-2.18, 3.08, 13.76], [-4.36, 4.62, 13.76], [0.0, 6.17, 15.94], [-2.18, 1.54, 15.94], [-2.18, 3.08, 18.12], [-4.36, 4.62, 18.12], [0.0, 6.17, 20.3], [-2.18, 1.54, 20.3], [-2.18, 3.08, 22.48], [-4.36, 4.62, 22.48], [-0.01, 6.13, 24.7], [2.18, 7.68, 24.61], [-2.05, 3.03, 26.76], [-4.34, 4.42, 26.73], [-0.24, 6.6, 29.3], [2.38, 7.49, 28.83], [3.69, 5.94, 48.43], [1.69, 5.05, 49.06], [0.76, 5.7, 46.99], [-3.63, 11.12, 46.88], [4.01, 5.72, 44.92], [1.8, 4.97, 44.97], [0.75, 5.7, 42.99], [-3.63, 11.12, 42.99], [4.02, 5.7, 41.03], [1.82, 4.95, 41.03], [0.75, 5.7, 39.07], [-3.63, 11.12, 39.07], [4.02, 5.7, 37.11], [1.82, 4.95, 37.11], [0.76, 5.7, 35.19], [-3.61, 11.13, 35.12], [-4.57, 11.9, 33.1], [1.98, 4.89, 33.33], [0.53, 5.91, 31.94], [-3.55, 11.17, 31.08], [-0.67, 9.03, 48.43], [-2.67, 8.13, 49.06], [-3.6, 8.78, 46.99], [0.73, 8.03, 46.88], [-0.35, 8.8, 44.92], [-2.56, 8.05, 44.97], [-3.61, 8.78, 42.99], [0.73, 8.03, 42.99], [-0.34, 8.78, 41.03], [-2.54, 8.03, 41.03], [-3.61, 8.78, 39.07], [0.73, 8.03, 39.07], [-0.34, 8.78, 37.11], [-2.54, 8.03, 37.11], [-3.67, 8.78, 35.15], [0.73, 8.03, 35.18], [-0.48, 8.8, 33.32], [-2.67, 8.05, 33.16], [-3.56, 8.83, 31.09], [0.45, 8.1, 31.34], [1.51, 2.86, 48.43], [-0.49, 1.97, 49.06], [-1.42, 2.62, 46.99], [-5.81, 8.03, 46.88], [1.83, 2.63, 44.92], [-0.38, 1.89, 44.97], [-1.43, 2.62, 42.99], [-5.81, 8.03, 42.99], [1.84, 2.62, 41.03], [-0.36, 1.87, 41.03], [-1.43, 2.62, 39.07], [-5.81, 8.03, 39.07], [1.84, 2.62, 37.11], [-0.36, 1.87, 37.11], [-1.41, 2.62, 35.11], [-5.88, 8.04, 35.11], [1.78, 2.58, 33.09], [-0.44, 1.89, 33.06], [-1.67, 2.62, 31.15], [-5.78, 8.03, 31.16], [-2.85, 5.94, 48.43], [-4.85, 5.05, 49.06], [-5.78, 5.7, 46.99], [-1.45, 4.95, 46.88], [-2.53, 5.72, 44.92], [-4.74, 4.97, 44.97], [-5.78, 5.7, 42.99], [-1.45, 4.95, 42.99], [-2.52, 5.7, 41.03], [-4.72, 4.95, 41.03], [-5.78, 5.7, 39.07], [-1.45, 4.95, 39.07], [-2.52, 5.7, 37.11], [-4.72, 4.95, 37.11], [-5.76, 5.72, 35.15], [-1.45, 4.97, 35.09], [-2.48, 5.71, 33.06], [-4.68, 4.94, 33.22], [-5.59, 5.63, 31.16], [-1.36, 4.98, 31.02]], "largest_force_eV_per_A": 0.036}, "run_times": ["structure search with the learned potential PET-MAD and D3 (146 atoms): 202 s on 16 vCPUs (AMD EPYC).", "r²SCAN+rVV10 potentials and edges of a bulk crystal in our DFT code, 2 runs (2 atoms): 8 to 12 s each on 16 vCPUs (AMD EPYC).", "HSE06 band edges of a bulk crystal in our DFT code, 2 runs (2 atoms): 4 to 15 s each on 16 vCPUs (AMD EPYC).", "r²SCAN+rVV10 relaxation of a slab in our DFT code, 3 runs (66 to 146 atoms): 23 to 193 s each on 16 vCPUs (AMD EPYC, Intel Xeon).", "r²SCAN+rVV10 single point of a slab in our DFT code, 3 runs (66 to 146 atoms): 19 to 92 s each on 16 vCPUs (AMD EPYC)."]}